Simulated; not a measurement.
{"formula": "Mg3Ru3Ge2Si", "space_group": "P-62m", "property": "plasma frequency and Fermi velocity", "method": {"name": "r²SCAN", "program": "The DFT code and BoltzTraP2 26.3.1", "known_error": "In our tests on 28 metals, its plasma frequencies missed the measured ones by 13% in the median and were mostly too high, most of all in the magnets Fe and FeSn, at 1.7 and 2.6 times the measured."}, "notes": ["BoltzTraP2 interpolated the bands from 360 irreducible k-points. The sums over the Fermi surface are at 300 K, without spin–orbit coupling. The plasma frequency is Drude's, unscreened. All electrons are taken to have one mean free path λ, which isn't calculated. Correlations that make electrons heavier are left out."], "values": {"plasma_frequency_eV": 2.91, "rms_fermi_velocity_1e5_m_per_s": 3.47, "resistivity_times_mean_free_path_1e-16_ohm_m2": 21.6, "lowest_plasma_frequency_eV": 2.14, "highest_plasma_frequency_eV": 4.03, "resistivity_times_mean_free_path_along_best_axis_1e-16_ohm_m2": 11.2, "resistivity_times_mean_free_path_along_worst_axis_1e-16_ohm_m2": 40.3}, "structure": {"cell": {"a": 6.877, "c": 3.277}, "sites": [["Mg", "3f", 0.385, 0, 0], ["Ru", "3g", 0.7397, 0, 0.5], ["Ge", "2d", "1/3", "2/3", 0.5], ["Si", "1a", 0, 0, 0]], "relaxed_in": "r²SCAN", "starting_structure": "a guess, made by putting other elements into another crystal's structure, and relaxing or resizing it with learned potentials"}, "ground_state": {"method": "r²SCAN", "program": "dft", "energy_above_hull_meV_per_atom": 7, "magnetic_order": "none"}, "notes_on_the_results": {"notes": ["The plasma frequency is 2.14 eV in the ab plane and 4.03 along c, with a root mean square of 2.91. On their own k-mesh, these sums have 0.40 states per eV and atom at the Fermi level.", "The resistivity times λ is 40.3 × 10⁻¹⁶ Ω m² in the ab plane and 11.2 along c, with a harmonic mean of 21.6."]}, "run_times": {"this_property": ["r²SCAN single point with band energies, 2 runs (9 atoms, 432 k-points): 18 s (bands at 64 k-points) and 28 s (bands at 154 k-points) on 4 vCPUs (AMD EPYC).", "r²SCAN single point with band energies, 3 runs (9 atoms, 432 k-points): from 15 s (bands at 360 k-points) to 18 s (bands at 320 k-points) on 16 vCPUs (AMD EPYC), summing to 49 s.", "BoltzTraP2, band interpolation and Boltzmann transport, 3 runs (9 atoms, 4 bands): from 4 s (64 irreducible k-points) to 5 s (360 irreducible k-points) on 4 vCPUs (AMD EPYC), summing to 13 s.", "Together these used 17 vCPU-minutes."]}}